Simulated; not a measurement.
{"material": "amorphous As₂₅Se₇₅", "family": "chalcogenide glasses", "design": {"Ge": 0, "As": 25, "Sb": 0, "Si": 0, "Ga": 0, "chalcogens": {"Se": 100}}, "nominal_atomic_percent": {"As": 25, "Se": 75.0}, "method": "One small cell of this glass, which a learned potential quenched from the melt. r²SCAN-D3 in the DFT code relaxed the atoms without spin, in a cell whose volume the potential had set, and HSE06 was run on the result. A gap lies between a cell's highest filled and lowest empty levels at Γ. The gap without tail states leaves about four orbitals per hundred atoms out of each band. The formation energy is from the elements' crystals, with no correction. The quench is many orders of magnitude faster than any real melt's, and the glass has no hydrogen or pores, so a deposited film may be denser or lighter. This composition may crystallise or unmix when it is really melted. In tests r²SCAN-D3 lowered the potential's resting cells by 20 to 75 meV/atom, so the potential's structures are approximate.", "check_against_measurements": "None of these values has been checked against measurements.", "atoms_in_the_cell": {"As": 20, "Se": 60}, "shows_crystalline_order": false, "formation_energy_ev_per_atom": 0.011, "r2scan_gap_ev": 1.182, "r2scan_gap_without_tail_states_ev": 1.564, "hse06_gap_ev": 1.752, "hse06_gap_without_tail_states_ev": 2.152, "relaxation": {"converged": true, "steps": 30, "energy_change_ev": -3.733, "largest_force_left_ev_per_angstrom": 0.057}, "structure_from_the_learned_potential": {"cubic_cell_side_angstrom": 13.508, "positions_angstrom": {"As": [[9.187, 0.132, 11.192], [3.893, 7.516, 11.184], [5.433, 12.754, 10.586], [7.982, 10.671, 8.831], [10.685, 6.425, 12.07], [13.069, 6.525, 7.106], [1.94, 4.99, 12.779], [3.957, 4.674, 5.365], [4.092, 2.604, 10.232], [6.591, 4.05, 7.77], [7.68, 12.902, 0.521], [9.096, 7.75, 7.137], [8.973, 3.039, 4.059], [9.376, 4.507, 0.949], [11.436, 11.44, 7.675], [11.823, 10.587, 11.085], [4.334, 8.829, 2.73], [12.304, 9.939, 1.0], [3.332, 0.608, 13.281], [0.643, 11.921, 4.953]], "Se": [[2.67, 9.329, 4.431], [9.428, 6.032, 8.836], [11.248, 2.202, 4.003], [9.923, 4.134, 12.149], [8.874, 7.321, 10.712], [0.248, 11.884, 10.32], [4.146, 4.67, 2.935], [9.88, 12.934, 1.547], [2.55, 1.226, 5.858], [4.522, 2.596, 12.633], [11.304, 0.265, 12.394], [6.4, 2.337, 9.501], [9.878, 5.138, 4.878], [1.855, 7.232, 7.445], [3.351, 0.328, 9.949], [12.689, 3.929, 1.634], [7.772, 9.055, 2.359], [7.017, 8.679, 7.845], [4.051, 10.896, 11.343], [12.684, 0.475, 10.471], [8.326, 11.577, 12.121], [8.564, 1.841, 6.122], [4.027, 10.105, 6.192], [1.886, 3.387, 5.205], [5.61, 9.191, 11.692], [10.858, 1.175, 6.103], [4.127, 10.862, 1.385], [6.953, 4.409, 0.703], [0.023, 5.904, 4.82], [13.027, 12.872, 2.969], [1.1, 1.575, 13.219], [11.424, 9.408, 9.004], [0.165, 8.678, 2.556], [1.184, 2.613, 1.811], [3.651, 0.891, 2.185], [6.005, 11.993, 8.374], [3.364, 6.837, 13.426], [1.543, 9.069, 8.881], [5.446, 5.754, 10.686], [6.349, 5.461, 2.724], [13.026, 4.385, 10.144], [2.381, 10.933, 7.688], [9.19, 12.084, 3.637], [1.286, 5.898, 10.643], [5.479, 2.903, 5.95], [0.386, 0.38, 6.335], [0.431, 11.73, 1.148], [13.429, 5.795, 0.414], [12.356, 10.453, 5.678], [6.208, 9.46, 4.081], [4.793, 5.551, 8.415], [13.177, 4.201, 7.811], [7.96, 1.439, 12.8], [7.965, 6.321, 5.507], [12.081, 7.454, 3.766], [9.152, 11.424, 6.866], [4.933, 12.517, 2.823], [13.033, 8.951, 12.404], [9.669, 6.901, 0.697], [9.742, 9.789, 3.418]]}}, "structure_relaxed_by_dft": {"cubic_cell_side_angstrom": 13.508, "positions_angstrom": {"As": [[9.694, 13.278, 11.171], [4.065, 7.49, 10.831], [5.552, 12.358, 10.695], [7.967, 10.372, 9.037], [10.69, 6.004, 12.455], [13.021, 6.458, 6.596], [1.739, 4.873, 12.227], [3.638, 4.458, 5.125], [4.282, 2.45, 10.072], [6.52, 3.893, 7.385], [7.687, 12.82, 0.389], [9.191, 7.207, 7.634], [9.116, 2.977, 4.215], [8.695, 5.874, 1.761], [11.324, 11.394, 7.661], [11.921, 10.757, 11.006], [4.068, 9.973, 2.614], [12.013, 10.013, 0.925], [4.529, 0.804, 13.294], [0.293, 11.717, 4.664]], "Se": [[3.01, 8.639, 4.346], [8.933, 5.245, 9.108], [11.389, 2.111, 4.454], [9.782, 4.234, 0.368], [8.762, 6.549, 11.072], [0.508, 11.88, 10.517], [3.6, 4.885, 2.763], [9.289, 0.216, 1.959], [2.311, 1.081, 6.07], [4.92, 2.973, 12.366], [11.696, 0.889, 11.957], [6.437, 2.144, 9.083], [10.09, 4.912, 5.234], [1.738, 7.194, 7.253], [3.582, 0.113, 10.156], [13.226, 3.078, 1.189], [7.711, 9.651, 1.948], [7.131, 8.348, 8.042], [4.257, 10.767, 12.054], [12.985, 0.441, 10.057], [9.211, 11.4, 12.634], [8.435, 1.476, 6.004], [4.129, 9.502, 6.232], [1.619, 3.058, 4.864], [5.661, 8.899, 12.037], [10.752, 1.11, 6.53], [3.43, 12.141, 3.529], [6.513, 5.714, 0.789], [0.118, 5.831, 4.351], [12.669, 12.839, 2.853], [2.115, 0.695, 13.338], [11.28, 9.426, 9.102], [13.361, 8.794, 2.471], [1.681, 1.97, 1.797], [5.066, 1.615, 2.0], [5.787, 11.302, 8.562], [3.18, 6.674, 12.931], [1.514, 9.076, 8.589], [5.455, 5.591, 10.256], [5.236, 6.589, 2.593], [12.497, 5.105, 9.653], [2.408, 10.772, 7.168], [8.971, 12.419, 3.893], [0.737, 6.342, 10.607], [5.4, 2.862, 5.443], [0.253, 0.022, 6.369], [0.227, 11.711, 1.082], [0.334, 5.302, 0.637], [12.055, 10.312, 5.632], [6.173, 9.791, 3.771], [4.693, 5.383, 7.997], [13.284, 4.274, 7.592], [8.178, 1.164, 12.422], [8.297, 6.451, 5.549], [11.956, 6.971, 3.193], [8.961, 11.584, 7.19], [5.544, 13.142, 3.139], [12.812, 8.991, 12.34], [9.728, 7.66, 0.425], [9.544, 10.216, 3.33]]}}, "run_times": ["a learned potential's quench at 0.5 K/ps in LAMMPS, 4 melts to a run, 4 runs (400 atoms): 5,853 to 6,285 s each on 4 vCPUs (AMD EPYC).", "a learned potential's quench of 6 small cells in LAMMPS (80 atoms): 304 s on 4 vCPUs (AMD EPYC).", "r²SCAN-D3 relaxation, 6 runs (80 atoms): 228 to 1,206 s each on 16 vCPUs (AMD EPYC, Intel Xeon).", "r²SCAN-D3 single point, 6 runs (80 atoms): 14 to 18 s each on 16 vCPUs (AMD EPYC, Intel Xeon).", "HSE06 single point, 6 runs (80 atoms): 32 to 50 s each on 16 vCPUs (AMD EPYC)."]}